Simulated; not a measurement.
{"material": "Fm-3m MgO(100) on Pmn2₁ Cu₂ZnSiS₄(010)", "family": "junctions of semiconductors and insulators", "design": {"substrate": "Cu2ZnSiS4", "film": "MgO", "fit": 1}, "method": "One abrupt interface between two stoichiometric slabs in vacuum, at 0 K, with the film strained to the substrate. Indices are on the axes of each space group's standard setting. Each crystal was relaxed beforehand in r²SCAN+rVV10 in VASP. The learned potential PET-MAD ranked its faces and endings, and with D3 chose the arrangement, and but for magnetic metals and some other magnets set the film's thinning and inner displacements and each slab's far face, which DFT holds as they are. r²SCAN+rVV10 in our DFT code (PAW, 480 eV, dipole correction) relaxed up to 6 Å on each side of the interface, and the same atoms of each slab alone, for up to three pairs of endings. The values are those of the pair with the highest work of separation less the cost of its two cuts, which is the potential's less what the bare slabs gain in DFT. Band edges are those of the unstrained bulk crystals in HSE06, plus any spin–orbit shift from r²SCAN in VASP, lined up by the atoms' potentials in each slab's middle, and followed to the interface along any field there.", "check_against_measurements": {"summary": "The valence offsets were compared with published measurements on 103 pairs, whatever face was measured, and the conduction offsets on 40, many of them derived from measured gaps. They were 0.91 and 0.93 eV off (root mean square). Half of the valence offsets were within 0.38 eV, but 19 missed by over 1 eV, and the worst by 3.9 eV. Sorted afterwards, those with a face that is said to be made neutral by a partly filled plane, or with a warning of a field, did no better than predicting no change, and those with a gap of over 6 eV were about 1.2 eV off. The work and the dipole are unchecked. About a fifth of the library was added after this comparison: most of its magnets, ordered alloys and semimetals, every crystal of over 24 atoms, and those with Pr, Nd or a noble gas.", "properties": {"valence offset": {"bar": "missed, with a mean error in a change of 0.92 eV, against a bar of 0.35 and 1.76 for predicting no change", "least_change_taken_as_resolved": "0.95 eV"}, "conduction offset": {"bar": "missed, with a mean error in a change of 0.70 eV, against a bar of 0.35 and 1.42 for predicting no change", "least_change_taken_as_resolved": "0.95 eV"}}}, "known_limit": "Our DFT code often warns that a k-mesh, which is shifted off Γ, lacks the crystal's symmetry. For 107 bulk crystals with that warning, the HSE06 gaps were within 0.1 eV of VASP's. Its effect on the slabs is untested.", "warnings": ["Nothing tests how far the two crystals would react in time, or whether this interface could be grown. Other faces, endings or oxygen contents can give very different values."], "substrate": {"formula": "Cu2ZnSiS4", "space_group": "Pmn2_1", "lattice_lengths_A": [7.283, 6.384, 6.099], "face": "(010)", "cells_in_the_ending": 1, "outer_planes_before_relaxing": "Cu₂S₂, ZnSiS₂ at 1.1 Å", "on_the_relaxed_bare_face": "each element's outermost atom lies at a depth of 0.0 Å for S, 0.7 Å for Cu, 1.1 Å for Si and 1.2 Å for Zn", "hse06_gap_eV": 2.7, "r2scan_rvv10_gap_without_spin_orbit_coupling_eV": 1.81, "spin_orbit_coupling_included": true, "bare_ionisation_energy_eV": 5.81, "bare_electron_affinity_eV": 3.11}, "film": {"formula": "MgO", "space_group": "Fm-3m", "lattice_lengths_A": [4.185, 4.185, 4.185], "face": "(100)", "cells_in_the_ending": 1, "outer_planes_before_relaxing": "MgO, MgO at 2.1 Å", "on_the_relaxed_bare_face": "each element's outermost atom lies at a depth of 0.0 Å for O and 0.0 Å for Mg", "note": "The lattice lengths are the unstrained crystal's, and the bare levels the strained film's.", "hse06_gap_eV": 6.69, "r2scan_rvv10_gap_without_spin_orbit_coupling_eV": 5.78, "spin_orbit_coupling_included": false, "bare_ionisation_energy_eV": 6.32, "bare_electron_affinity_eV": -0.37}, "fit": "10 cells of MgO(100) on 2 of Cu₂ZnSiS₄(010), with [011] along [001], in 88.8 Å² and 276 atoms; the film is strained by +3.0% and −1.6% in the plane and −0.2% along its normal", "values": {"valence_offset_eV": -0.72, "conduction_offset_eV": 3.27, "work_of_separation_J_per_m2": 0.35, "shortest_distance_across_A": 2.82, "interface_dipole_eV": -0.2, "alignment": "straddling (type I), with the lower conduction edge in Cu₂ZnSiS₄ and the higher valence edge in Cu₂ZnSiS₄"}, "standard_errors": {}, "definitions": {"valence_offset_eV": "The film's valence edge less the substrate's.", "conduction_offset_eV": "The film's conduction edge less the substrate's.", "work_of_separation_J_per_m2": "The energy to part the interface into two relaxed slabs, with the film still strained.", "shortest_distance_across_A": "The shortest distance between an atom of the substrate and one of the film.", "interface_dipole_eV": "How far joining raises the film's levels against the substrate's, from where a common vacuum level puts them."}, "search": ["the learned potential PET-MAD, with D3's dispersion, relaxed 32 placings, and has a work of separation of 0.62 J/m² for this one", "Cu₂ZnSiS₄ ends, before relaxing and in one cell of its face, in Cu₂S₂, ZnSiS₂ at 1.1 Å", "MgO ends, before relaxing and in one cell of its face, in MgO, MgO at 2.1 Å"], "other_endings": [], "bonding": "shortest distance across 2.82 Å (Mg–S, the film's atom first); contacts within 1.17 times their covalent radii and 0.7 Å of both atoms' shortest: Mg–S 2.3 per nm² at 2.82–2.83 Å", "structure": {"cell_A": [[6.099, 0.0, 0.0], [0.0, 14.566, 0.0], [0.0, 0.0, 50.4]], "symbols": "S S Cu Cu S Si Zn S S Zn Si S Cu Cu S S S S Cu Cu S Si Zn S S Zn Si S Cu Cu S S S S Cu Cu S Si Zn S S Zn Si S Cu Cu S S S S Cu Cu S Si Zn S S Zn Si S Cu Cu S S S S Cu Cu S Si Zn S S Zn Si S Cu Cu S S S S Cu Cu S Si Zn S S Zn Si S Cu Cu S S Mg O Mg O Mg O Mg O Mg O Mg O Mg O Mg O Mg O Mg O Mg O Mg O Mg O Mg O Mg O Mg O Mg O Mg O Mg O Mg O Mg O Mg O Mg O Mg O Mg O Mg O Mg O Mg O Mg O Mg O Mg O Mg O Mg O Mg O Mg O Mg O Mg O Mg O Mg O Mg O Mg O Mg O Mg O Mg O Mg O Mg O Mg O Mg O Mg O Mg O Mg O Mg O Mg O Mg O Mg O Mg O Mg O Mg O Mg O Mg O Mg O Mg O Mg O Mg O Mg O Mg O Mg O Mg O Mg O Mg O Mg O Mg O Mg O Mg O Mg O Mg O Mg O Mg O Mg O Mg O Mg O Mg O Mg O Mg O Mg O Mg O Mg O Mg O Mg O Mg O", "substrate_atoms": 96, "positions_from_the_learned_potential_A": [[0.71, 1.73, 6.91], [0.71, 5.56, 6.91], [2.79, 1.82, 7.6], [2.79, 5.46, 7.6], [4.01, 14.57, 7.93], [0.08, 0.0, 7.99], [0.13, 3.65, 8.13], [3.85, 3.64, 8.27], [0.76, 0.0, 10.04], [3.09, 0.0, 10.09], [3.1, 3.64, 10.27], [0.96, 3.64, 10.31], [6.09, 1.79, 11.23], [6.09, 5.5, 11.23], [3.83, 1.9, 11.29], [3.83, 5.39, 11.29], [0.77, 1.73, 13.39], [0.77, 5.55, 13.39], [3.03, 1.84, 13.43], [3.03, 5.44, 13.43], [4.0, 0.0, 14.37], [0.05, 0.0, 14.44], [0.04, 3.64, 14.55], [3.8, 3.64, 14.6], [0.75, 0.0, 16.45], [3.09, 0.0, 16.5], [3.09, 3.64, 16.62], [0.95, 3.64, 16.68], [6.08, 1.8, 17.62], [6.08, 5.48, 17.62], [3.82, 1.91, 17.66], [3.82, 5.37, 17.66], [0.75, 1.74, 19.8], [0.75, 5.53, 19.78], [3.02, 1.82, 19.8], [3.01, 5.42, 19.79], [3.99, 14.56, 20.78], [0.03, 14.56, 20.81], [0.0, 3.64, 20.97], [3.77, 3.63, 20.97], [0.8, 14.56, 22.84], [3.14, 14.57, 22.92], [3.09, 3.67, 22.99], [0.94, 3.64, 23.16], [5.88, 1.81, 23.54], [5.87, 5.45, 23.49], [3.77, 1.96, 24.08], [3.76, 5.43, 24.01], [0.71, 9.01, 6.91], [0.71, 12.85, 6.91], [2.79, 9.1, 7.6], [2.79, 12.74, 7.6], [4.01, 7.28, 7.93], [0.08, 7.29, 7.99], [0.13, 10.93, 8.13], [3.85, 10.92, 8.27], [0.76, 7.29, 10.04], [3.09, 7.28, 10.09], [3.1, 10.93, 10.27], [0.96, 10.93, 10.31], [6.09, 9.07, 11.23], [6.09, 12.78, 11.23], [3.83, 9.18, 11.29], [3.83, 12.67, 11.29], [0.77, 9.01, 13.39], [0.77, 12.84, 13.39], [3.03, 9.12, 13.43], [3.03, 12.73, 13.43], [4.0, 7.28, 14.37], [0.05, 7.28, 14.44], [0.04, 10.92, 14.55], [3.8, 10.92, 14.6], [0.75, 7.28, 16.45], [3.09, 7.28, 16.5], [3.09, 10.92, 16.62], [0.95, 10.92, 16.68], [6.08, 9.08, 17.62], [6.08, 12.76, 17.62], [3.82, 9.2, 17.66], [3.82, 12.65, 17.66], [0.75, 9.03, 19.78], [0.75, 12.82, 19.79], [3.01, 9.13, 19.79], [3.02, 12.74, 19.8], [3.99, 7.28, 20.68], [0.02, 7.28, 20.76], [0.0, 10.92, 20.97], [3.77, 10.92, 20.97], [0.77, 7.28, 22.79], [3.09, 7.28, 22.78], [3.09, 10.9, 22.99], [0.94, 10.92, 23.16], [5.87, 9.1, 23.49], [5.89, 12.74, 23.56], [3.76, 9.14, 24.01], [3.77, 12.6, 24.08], [3.62, 8.72, 43.47], [5.14, 7.26, 43.49], [5.14, 7.26, 41.39], [3.62, 8.72, 41.38], [0.57, 5.8, 39.31], [5.14, 7.26, 39.29], [5.15, 7.26, 37.22], [3.62, 5.8, 37.22], [3.62, 8.72, 35.13], [5.15, 7.26, 35.13], [5.15, 7.26, 33.04], [0.57, 8.72, 33.04], [3.62, 8.72, 30.94], [5.14, 7.26, 30.97], [5.14, 7.26, 28.83], [3.62, 8.72, 28.88], [3.61, 8.74, 26.72], [5.15, 7.26, 26.76], [3.62, 5.8, 43.47], [5.14, 4.35, 43.49], [5.14, 4.35, 41.39], [3.62, 5.8, 41.38], [0.57, 2.89, 39.31], [5.14, 4.35, 39.29], [5.15, 4.35, 37.22], [3.62, 2.89, 37.22], [3.62, 5.8, 35.13], [5.15, 4.35, 35.13], [5.15, 4.35, 33.04], [0.57, 5.8, 33.04], [3.62, 5.81, 30.94], [5.14, 4.35, 30.98], [5.14, 4.35, 28.85], [3.62, 5.8, 28.87], [3.61, 5.79, 26.71], [5.16, 4.32, 26.8], [3.62, 2.89, 43.47], [5.14, 1.43, 43.49], [5.14, 1.43, 41.39], [3.62, 2.89, 41.38], [0.57, 14.54, 39.31], [5.14, 1.43, 39.29], [5.15, 1.43, 37.22], [3.62, 14.54, 37.22], [3.62, 2.89, 35.13], [5.15, 1.43, 35.13], [5.15, 1.43, 33.04], [0.57, 2.89, 33.04], [3.62, 2.9, 30.95], [5.14, 1.44, 30.99], [5.15, 1.44, 28.88], [3.62, 2.89, 28.9], [3.62, 2.87, 26.75], [5.16, 1.42, 26.83], [3.62, 14.54, 43.47], [5.14, 13.09, 43.49], [5.14, 13.09, 41.39], [3.62, 14.54, 41.38], [0.57, 11.63, 39.31], [5.14, 13.09, 39.29], [5.15, 13.09, 37.22], [3.62, 11.63, 37.22], [3.62, 14.54, 35.13], [5.15, 13.09, 35.13], [5.15, 13.09, 33.04], [0.57, 14.54, 33.04], [3.62, 14.54, 30.96], [5.14, 13.09, 30.99], [5.15, 13.08, 28.88], [3.62, 14.54, 28.92], [3.61, 14.54, 26.83], [5.16, 13.11, 26.83], [3.62, 11.63, 43.47], [5.14, 10.17, 43.49], [5.14, 10.17, 41.39], [3.62, 11.63, 41.38], [0.57, 8.72, 39.31], [5.14, 10.17, 39.29], [5.15, 10.17, 37.22], [3.62, 8.72, 37.22], [3.62, 11.63, 35.13], [5.15, 10.17, 35.13], [5.15, 10.17, 33.04], [0.57, 11.63, 33.04], [3.62, 11.63, 30.95], [5.14, 10.17, 30.98], [5.14, 10.18, 28.85], [3.62, 11.63, 28.9], [3.62, 11.66, 26.75], [5.16, 10.2, 26.8], [0.57, 8.72, 43.47], [2.09, 7.26, 43.49], [2.09, 7.26, 41.39], [0.57, 8.72, 41.38], [3.62, 5.8, 39.31], [2.09, 7.26, 39.29], [2.1, 7.26, 37.22], [0.57, 5.8, 37.22], [0.57, 8.72, 35.13], [2.1, 7.26, 35.13], [2.1, 7.26, 33.04], [3.62, 8.72, 33.04], [0.57, 8.71, 30.94], [2.1, 7.26, 30.97], [2.1, 7.26, 28.83], [0.57, 8.72, 28.88], [0.57, 8.73, 26.78], [2.08, 7.26, 26.76], [0.57, 5.8, 43.47], [2.09, 4.35, 43.49], [2.09, 4.35, 41.39], [0.57, 5.8, 41.38], [3.62, 2.89, 39.31], [2.09, 4.35, 39.29], [2.1, 4.35, 37.22], [0.57, 2.89, 37.22], [0.57, 5.8, 35.13], [2.1, 4.35, 35.13], [2.1, 4.35, 33.04], [3.62, 5.8, 33.04], [0.57, 5.81, 30.94], [2.1, 4.35, 30.98], [2.1, 4.35, 28.85], [0.57, 5.81, 28.88], [0.57, 5.8, 26.78], [2.08, 4.33, 26.79], [0.57, 2.89, 43.47], [2.09, 1.43, 43.49], [2.09, 1.43, 41.39], [0.57, 2.89, 41.38], [3.62, 14.54, 39.31], [2.09, 1.43, 39.29], [2.1, 1.43, 37.22], [0.57, 14.54, 37.22], [0.57, 2.89, 35.13], [2.1, 1.43, 35.13], [2.1, 1.43, 33.04], [3.62, 2.89, 33.04], [0.57, 2.9, 30.95], [2.1, 1.44, 30.99], [2.09, 1.44, 28.88], [0.57, 2.89, 28.91], [0.57, 2.88, 26.8], [2.08, 1.42, 26.82], [0.57, 14.54, 43.47], [2.09, 13.09, 43.49], [2.09, 13.09, 41.39], [0.57, 14.54, 41.38], [3.62, 11.63, 39.31], [2.09, 13.09, 39.29], [2.1, 13.09, 37.22], [0.57, 11.63, 37.22], [0.57, 14.54, 35.13], [2.1, 13.09, 35.13], [2.1, 13.09, 33.04], [3.62, 14.54, 33.04], [0.57, 14.54, 30.96], [2.1, 13.09, 30.99], [2.09, 13.08, 28.88], [0.57, 14.54, 28.93], [0.57, 14.54, 26.83], [2.08, 13.1, 26.82], [0.57, 11.63, 43.47], [2.09, 10.17, 43.49], [2.09, 10.17, 41.39], [0.57, 11.63, 41.38], [3.62, 8.72, 39.31], [2.09, 10.17, 39.29], [2.1, 10.17, 37.22], [0.57, 8.72, 37.22], [0.57, 11.63, 35.13], [2.1, 10.17, 35.13], [2.1, 10.17, 33.04], [3.62, 11.63, 33.04], [0.57, 11.63, 30.95], [2.1, 10.17, 30.98], [2.1, 10.18, 28.85], [0.57, 11.63, 28.91], [0.57, 11.64, 26.8], [2.08, 10.2, 26.79]], "relaxed_positions_A": [[0.71, 1.73, 6.91], [0.71, 5.56, 6.91], [2.79, 1.82, 7.6], [2.79, 5.46, 7.6], [4.01, 14.57, 7.93], [0.08, 0.0, 7.99], [0.13, 3.65, 8.13], [3.85, 3.64, 8.27], [0.76, 0.0, 10.04], [3.09, 0.0, 10.09], [3.1, 3.64, 10.27], [0.96, 3.64, 10.31], [6.09, 1.79, 11.23], [6.09, 5.5, 11.23], [3.83, 1.9, 11.29], [3.83, 5.39, 11.29], [0.77, 1.73, 13.39], [0.77, 5.55, 13.39], [3.03, 1.84, 13.43], [3.03, 5.44, 13.43], [4.0, 0.0, 14.37], [0.05, 0.0, 14.44], [0.04, 3.64, 14.55], [3.8, 3.64, 14.6], [0.75, 0.0, 16.45], [3.09, 0.0, 16.5], [3.09, 3.64, 16.62], [0.95, 3.64, 16.68], [6.08, 1.8, 17.62], [6.08, 5.48, 17.62], [3.82, 1.91, 17.66], [3.82, 5.37, 17.66], [0.75, 1.73, 19.78], [0.75, 5.53, 19.77], [3.01, 1.82, 19.81], [3.0, 5.43, 19.8], [3.98, 14.56, 20.77], [0.02, 14.56, 20.82], [-0.01, 3.64, 20.97], [3.76, 3.64, 20.96], [0.76, 14.56, 22.84], [3.1, 14.56, 22.92], [3.08, 3.66, 22.99], [0.92, 3.63, 23.12], [5.87, 1.81, 23.65], [5.86, 5.44, 23.53], [3.73, 1.95, 24.06], [3.73, 5.41, 24.01], [0.71, 9.01, 6.91], [0.71, 12.85, 6.91], [2.79, 9.1, 7.6], [2.79, 12.74, 7.6], [4.01, 7.28, 7.93], [0.08, 7.29, 7.99], [0.13, 10.93, 8.13], [3.85, 10.92, 8.27], [0.76, 7.29, 10.04], [3.09, 7.28, 10.09], [3.1, 10.93, 10.27], [0.96, 10.93, 10.31], [6.09, 9.07, 11.23], [6.09, 12.78, 11.23], [3.83, 9.18, 11.29], [3.83, 12.67, 11.29], [0.77, 9.01, 13.39], [0.77, 12.84, 13.39], [3.03, 9.12, 13.43], [3.03, 12.73, 13.43], [4.0, 7.28, 14.37], [0.05, 7.28, 14.44], [0.04, 10.92, 14.55], [3.8, 10.92, 14.6], [0.75, 7.28, 16.45], [3.09, 7.28, 16.5], [3.09, 10.92, 16.62], [0.95, 10.92, 16.68], [6.08, 9.08, 17.62], [6.08, 12.76, 17.62], [3.82, 9.2, 17.66], [3.82, 12.65, 17.66], [0.75, 9.03, 19.77], [0.75, 12.83, 19.78], [3.0, 9.13, 19.8], [3.01, 12.74, 19.81], [3.98, 7.28, 20.68], [0.01, 7.28, 20.78], [-0.01, 10.93, 20.97], [3.76, 10.92, 20.96], [0.74, 7.28, 22.8], [3.08, 7.28, 22.81], [3.08, 10.9, 22.99], [0.92, 10.94, 23.12], [5.86, 9.12, 23.53], [5.87, 12.75, 23.65], [3.73, 9.15, 24.01], [3.73, 12.61, 24.06], [3.64, 8.72, 43.52], [5.17, 7.26, 43.54], [5.17, 7.26, 41.44], [3.64, 8.72, 41.43], [0.59, 5.8, 39.36], [5.17, 7.26, 39.34], [5.17, 7.26, 37.27], [3.65, 5.81, 37.27], [3.65, 8.72, 35.18], [5.17, 7.26, 35.18], [5.17, 7.26, 33.09], [0.6, 8.72, 33.09], [3.65, 8.72, 31.0], [5.17, 7.26, 31.0], [5.16, 7.26, 28.9], [3.65, 8.72, 28.9], [3.64, 8.73, 26.8], [5.18, 7.26, 26.76], [3.64, 5.81, 43.52], [5.17, 4.35, 43.54], [5.17, 4.35, 41.44], [3.64, 5.8, 41.43], [0.59, 2.89, 39.36], [5.17, 4.35, 39.34], [5.17, 4.35, 37.27], [3.65, 2.89, 37.27], [3.65, 5.81, 35.18], [5.17, 4.35, 35.18], [5.17, 4.35, 33.09], [0.6, 5.81, 33.09], [3.65, 5.81, 31.0], [5.17, 4.35, 31.0], [5.17, 4.35, 28.91], [3.65, 5.81, 28.9], [3.64, 5.79, 26.8], [5.19, 4.34, 26.8], [3.64, 2.89, 43.52], [5.17, 1.44, 43.54], [5.17, 1.44, 41.44], [3.64, 2.89, 41.43], [0.59, 14.54, 39.36], [5.17, 1.44, 39.34], [5.17, 1.44, 37.27], [3.65, 14.54, 37.27], [3.65, 2.89, 35.18], [5.17, 1.44, 35.18], [5.17, 1.44, 33.09], [0.6, 2.89, 33.09], [3.65, 2.89, 31.01], [5.17, 1.44, 31.01], [5.17, 1.44, 28.92], [3.65, 2.89, 28.91], [3.64, 2.88, 26.82], [5.19, 1.42, 26.8], [3.64, 14.54, 43.52], [5.17, 13.09, 43.54], [5.17, 13.09, 41.44], [3.64, 14.54, 41.43], [0.59, 11.63, 39.36], [5.17, 13.09, 39.34], [5.17, 13.09, 37.27], [3.65, 11.63, 37.27], [3.65, 14.54, 35.18], [5.17, 13.09, 35.18], [5.17, 13.09, 33.09], [0.6, 14.54, 33.09], [3.65, 14.54, 31.01], [5.17, 13.09, 31.01], [5.17, 13.09, 28.92], [3.65, 14.55, 28.92], [3.64, 14.54, 26.87], [5.19, 13.1, 26.8], [3.64, 11.63, 43.52], [5.17, 10.18, 43.54], [5.17, 10.18, 41.44], [3.64, 11.63, 41.43], [0.59, 8.72, 39.36], [5.17, 10.17, 39.34], [5.17, 10.18, 37.27], [3.65, 8.72, 37.27], [3.65, 11.63, 35.18], [5.17, 10.18, 35.18], [5.17, 10.18, 33.09], [0.6, 11.63, 33.09], [3.65, 11.63, 31.01], [5.17, 10.17, 31.0], [5.17, 10.18, 28.91], [3.65, 11.64, 28.91], [3.64, 11.64, 26.82], [5.19, 10.19, 26.8], [0.59, 8.72, 43.52], [2.12, 7.26, 43.54], [2.12, 7.26, 41.44], [0.59, 8.72, 41.43], [3.64, 5.8, 39.36], [2.12, 7.26, 39.34], [2.12, 7.26, 37.27], [0.6, 5.81, 37.27], [0.6, 8.72, 35.18], [2.12, 7.26, 35.18], [2.12, 7.26, 33.09], [3.65, 8.72, 33.09], [0.6, 8.72, 31.0], [2.12, 7.26, 31.0], [2.12, 7.26, 28.9], [0.59, 8.72, 28.91], [0.6, 8.72, 26.85], [2.11, 7.26, 26.78], [0.59, 5.81, 43.52], [2.12, 4.35, 43.54], [2.12, 4.35, 41.44], [0.59, 5.8, 41.43], [3.64, 2.89, 39.36], [2.12, 4.35, 39.34], [2.12, 4.35, 37.27], [0.6, 2.89, 37.27], [0.6, 5.81, 35.18], [2.12, 4.35, 35.18], [2.12, 4.35, 33.09], [3.65, 5.81, 33.09], [0.6, 5.81, 31.0], [2.12, 4.35, 31.0], [2.12, 4.35, 28.91], [0.59, 5.81, 28.91], [0.6, 5.8, 26.85], [2.11, 4.33, 26.8], [0.59, 2.89, 43.52], [2.12, 1.44, 43.54], [2.12, 1.44, 41.44], [0.59, 2.89, 41.43], [3.64, 14.54, 39.36], [2.12, 1.44, 39.34], [2.12, 1.44, 37.27], [0.6, 14.54, 37.27], [0.6, 2.89, 35.18], [2.12, 1.44, 35.18], [2.12, 1.44, 33.09], [3.65, 2.89, 33.09], [0.6, 2.9, 31.01], [2.12, 1.44, 31.01], [2.12, 1.44, 28.92], [0.6, 2.89, 28.92], [0.6, 2.89, 26.86], [2.11, 1.42, 26.83], [0.59, 14.54, 43.52], [2.12, 13.09, 43.54], [2.12, 13.09, 41.44], [0.59, 14.54, 41.43], [3.64, 11.63, 39.36], [2.12, 13.09, 39.34], [2.12, 13.09, 37.27], [0.6, 11.63, 37.27], [0.6, 14.54, 35.18], [2.12, 13.09, 35.18], [2.12, 13.09, 33.09], [3.65, 14.54, 33.09], [0.6, 14.55, 31.01], [2.12, 13.09, 31.01], [2.12, 13.09, 28.92], [0.59, 14.55, 28.94], [0.61, 14.54, 26.88], [2.11, 13.1, 26.83], [0.59, 11.63, 43.52], [2.12, 10.18, 43.54], [2.12, 10.18, 41.44], [0.59, 11.63, 41.43], [3.64, 8.72, 39.36], [2.12, 10.17, 39.34], [2.12, 10.18, 37.27], [0.6, 8.72, 37.27], [0.6, 11.63, 35.18], [2.12, 10.18, 35.18], [2.12, 10.18, 33.09], [3.65, 11.63, 33.09], [0.6, 11.63, 31.01], [2.12, 10.17, 31.0], [2.12, 10.18, 28.91], [0.6, 11.63, 28.93], [0.61, 11.63, 26.86], [2.11, 10.19, 26.8]], "largest_force_eV_per_A": 0.073}, "run_times": ["structure search with the learned potential PET-MAD and D3 (276 atoms): 323 s on 16 vCPUs (Intel Xeon).", "r²SCAN+rVV10 potentials and edges of a bulk crystal in our DFT code, 2 runs (2 to 16 atoms): 6 to 27 s each on 16 vCPUs (AMD EPYC, Intel Xeon).", "HSE06 band edges of a bulk crystal in our DFT code, 2 runs (2 to 16 atoms): 4 to 15 s each on 16 vCPUs (AMD EPYC).", "r²SCAN+rVV10 relaxation of a slab in our DFT code, 3 runs (96 to 276 atoms): 107 to 1,737 s each on 16 vCPUs (AMD EPYC, Intel Xeon).", "r²SCAN+rVV10 single point of a slab in our DFT code, 3 runs (96 to 276 atoms): 65 to 668 s each on 16 vCPUs (AMD EPYC)."]}